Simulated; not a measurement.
{"formula": "YGeF7", "space_group": "P2_1/c", "property": "elastic stiffness", "method": {"name": "r²SCAN, from the stresses under strains of about 1% with the atoms relaxed, at 0 K", "program": "dft", "known_error": "In our tests of r²SCAN on semiconductors and insulators without moments, the bulk modulus was typically 6% from the measured one (167 crystals), and the shear modulus 4%, mostly too high (57)."}, "notes": ["The constants are the independent ones, in Voigt's notation, with x along a and y in the plane of a and b.", "The first three moduli are a polycrystal's, as Hill's means of Reuss's and Voigt's bounds, and they give the sound speeds and the Debye temperature. The hydrostatic bulk modulus is a single crystal's, in the limit of zero pressure. The minimum conductivity is Cahill's estimate of what vibrations alone would carry in the same solid fully disordered, at high temperature, and isn't the crystal's.", "An elastically stable crystal can still have unstable vibrations.", "The remaining notes are on the crystal's structure and ground state.", "The gap of a halide in r²SCAN is typically 25 to 35% too narrow, by our tests."], "caution": "The crystal's structure or ground state is in some doubt; see the notes after the results.", "structure": {"cell": {"a": 8.625, "b": 5.324, "c": 11.562, "beta": 118.06}, "sites": [["Y", "4e", 0.189, 0.2391, 0.2636], ["Ge", "4e", 0.2746, 0.7423, 0.0428], ["F", "4e", 0.0352, 0.606, 0.7258], ["F", "4e", 0.0394, 0.7383, 0.9526], ["F", "4e", 0.2612, 0.5531, 0.1678], ["F", "4e", 0.2724, 0.0182, 0.1315], ["F", "4e", 0.2827, 0.042, 0.4604], ["F", "4e", 0.2923, 0.5665, 0.4217], ["F", "4e", 0.4904, 0.2301, 0.3635]], "relaxed_in": "r²SCAN", "starting_structure": "a guess, made by putting other elements into another crystal's structure, and relaxing or resizing it with learned potentials"}, "values": {"bulk_modulus_GPa": 64.3, "shear_modulus_GPa": 42.5, "young_modulus_GPa": 104, "poisson_ratio": 0.23, "elastically_stable": true, "elastic_constants_GPa": {"C11": 127, "C12": 36.2, "C13": 49.9, "C22": 85.1, "C23": 43.7, "C33": 123, "C44": 66.2, "C55": 54.5, "C66": 49.2, "C15": 19.3, "C25": -19.7, "C35": 2.8, "C46": -20.8}, "density_g_per_cm3": 4.18, "hydrostatic_bulk_modulus_GPa": 62.6, "bulk_modulus_bounds_GPa": [62.6, 66.0], "shear_modulus_bounds_GPa": [37.4, 47.6], "universal_anisotropy_index": 1.4, "bulk_over_shear_modulus": 1.51, "young_moduli_along_x_y_z_GPa": [89.9, 55.3, 91.2], "linear_compressibilities_along_x_y_z_per_TPa": [3.79, 8.75, 3.44], "longitudinal_sound_speed_km_per_s": 5.38, "transverse_sound_speed_km_per_s": 3.19, "mean_sound_speed_km_per_s": 3.53, "debye_temperature_K": 447, "minimum_lattice_thermal_conductivity_W_per_m_K": 1.2}, "ground_state": {"method": "r²SCAN", "program": "dft", "energy_above_hull_meV_per_atom": 0, "magnetic_order": "none"}, "notes_on_the_results": {"notes": ["The remaining notes are on the crystal's structure and ground state.", "Learned potentials relaxed some other structures of this formula and put them higher, and DFT didn't calculate them, so one may still be lower."]}, "run_times": {"this_property": ["r²SCAN relaxation in a fixed cell for the elastic constants, 9 runs (36 atoms, 48 k-points): from 17 s (3 steps) to 67 s (5 steps) on 16 vCPUs, summing to 4.8 min."]}}